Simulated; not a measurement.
{"material": "Cmcm YSi(001) on Ia-3 Sc₂O₃(110)", "family": "metals on semiconductors and insulators", "design": {"substrate": "Sc2O3", "film": "YSi", "fit": 1}, "method": "One abrupt interface between two stoichiometric slabs in vacuum, at 0 K, with the film strained to the substrate. Indices are on the axes of each space group's standard setting. Each crystal was relaxed beforehand in r²SCAN+rVV10 in VASP. The learned potential PET-MAD ranked its faces and endings, and with D3 chose the arrangement, and but for magnetic metals and some other magnets set the film's thinning and inner displacements and each slab's far face, which DFT holds as they are. r²SCAN+rVV10 in our DFT code (PAW, 480 eV, dipole correction) relaxed up to 6 Å on each side of the interface, and the same atoms of each slab alone, for up to three pairs of endings. The values are those of the pair with the highest work of separation less the cost of its two cuts, which is the potential's less what the bare slabs gain in DFT. Band edges are those of the unstrained bulk crystals in HSE06, plus any spin–orbit shift from r²SCAN in VASP, lined up by the atoms' potentials in each slab's middle, and followed to the interface along any field there.", "check_against_measurements": {"summary": "The barriers were compared with published measurements on 249 pairs, whatever face was measured and with a pair's two barriers related by its measured gap, and were 0.45 eV off for electrons and 0.53 for holes (root mean square), with the largest misses on wide gaps. Their differences between two substrates under one metal beat predicting none, though for electrons only narrowly without the gaps of over 5 eV, but those between two metals on one substrate didn't: they were 0.44 eV off against 0.38, though 70% of those measured at 0.2 eV or more had the right sign. The works were compared with those of 62 pairs, mostly from liquid drops on ceramics or glass and then raised by 28% (the median by which the solid metals' calculated surface energies exceed their liquids' measured surface tensions), and were 0.76 J/m² too high on average, most of all on nitrides, SiC and diamond, and their differences were worse than predicting none (1.04 against 0.54 J/m²). The dipole is unchecked. Where two metals' barriers were calculated to differ by 0.65 eV or more, the measured difference was typically a third of that, so a ranking of metals is the calculation's, and may not hold in real contacts. The 25 electron barriers that were calculated at 0.6 eV or less, with 1.5 eV or more for holes, were 0.5 eV too low on average. About a fifth of the library was added after this comparison: most of its magnets, ordered alloys and semimetals, every crystal of over 24 atoms, and those with Pr, Nd or a noble gas. Eleven electron barriers with those metals, seven of them Cr's, were then 0.77 eV off, or 0.43 without Cr on BN, which was 2.2 eV too low. Three more were stopped unfinished.", "properties": {"electron barrier": {"bar": "missed, with an error in a change of substrate of 0.63 eV, against a bar of 0.40 and 1.31 for predicting no change", "least_change_taken_as_resolved": "0.65 eV"}, "hole barrier": {"bar": "missed, with an error in a change of substrate of 0.80 eV, against a bar of 0.40 and 1.71 for predicting no change", "least_change_taken_as_resolved": "0.8 eV"}}, "failed": {"a barrier's change between two metals on one substrate": "an error of 0.44 eV, against a bar of 0.40 and 0.38 for predicting no change", "work of separation": "an error in a change of 1.04 J/m², against a bar of 0.45 and 0.54 for predicting no change"}}, "known_limit": "Against measurements of liquid metals on crystals with a gap, this method's works of separation did worse than predicting no change. They are those of ideal, clean faces, and can be many times the measured ones, above all on diamond, SiC and nitrides.", "warnings": ["Only those faces of Sc₂O₃ that have small cells were tried, so it may have one of lower energy.", "Nothing tests how far the two crystals would react in time, or whether this interface could be grown. Other faces, endings or oxygen contents can give very different values."], "substrate": {"formula": "Sc2O3", "space_group": "Ia-3", "lattice_lengths_A": [9.841, 9.841, 9.841], "face": "(110)", "cells_in_the_ending": 1, "outer_planes_before_relaxing": "Sc₃O₃, ScO₃ at 0.4 Å, ScO₃ at 1.8 Å, Sc₃O₂ at 2.1 Å", "on_the_relaxed_bare_face": "each element's outermost atom lies at a depth of 0.0 Å for O and 0.1 Å for Sc", "hse06_gap_eV": 5.69, "r2scan_rvv10_gap_without_spin_orbit_coupling_eV": 4.42, "spin_orbit_coupling_included": false, "bare_ionisation_energy_eV": 6.5, "bare_electron_affinity_eV": 0.82}, "film": {"formula": "YSi", "space_group": "Cmcm", "lattice_lengths_A": [4.276, 10.526, 3.837], "face": "(001)", "cells_in_the_ending": 1, "outer_planes_before_relaxing": "YSi, YSi at 1.9 Å", "on_the_relaxed_bare_face": "each element's outermost atom lies at a depth of 0.0 Å for Si and 0.0 Å for Y", "note": "The lattice lengths are the unstrained crystal's, and the bare levels the strained film's.", "bare_work_function_eV": 3.23}, "fit": "6 cells of YSi(001) on 2 of Sc₂O₃(110), with [310] along [1-1-1], in 137.0 Å² and 312 atoms; the film is strained by +3.2% and −1.7% in the plane and +0.1% along its normal", "values": {"electron_barrier_eV": 1.4, "hole_barrier_eV": 4.28, "work_of_separation_J_per_m2": 1.25, "shortest_distance_across_A": 2.21, "interface_dipole_eV": 1.01}, "standard_errors": {}, "definitions": {"electron_barrier_eV": "The substrate's conduction edge less the Fermi level.", "hole_barrier_eV": "The Fermi level less the substrate's valence edge.", "work_of_separation_J_per_m2": "The energy to part the interface into two relaxed slabs, with the film still strained.", "shortest_distance_across_A": "The shortest distance between an atom of the substrate and one of the film.", "interface_dipole_eV": "How far joining raises the film's levels against the substrate's, from where a common vacuum level puts them."}, "search": ["the learned potential PET-MAD, with D3's dispersion, relaxed 32 placings of 2 pairs of endings, and has a work of separation of 1.43 J/m² for this one", "Sc₂O₃ ends, before relaxing and in one cell of its face, in Sc₃O₃, ScO₃ at 0.4 Å, ScO₃ at 1.8 Å, Sc₃O₂ at 2.1 Å", "YSi ends, before relaxing and in one cell of its face, in YSi, YSi at 1.9 Å"], "other_endings": ["in the same DFT with Sc₂O₃ ending in ScO₃, Sc₃O₂ at 0.4 Å, O at 0.6 Å, Sc₃O₃ at 2.0 Å, which ranks 0.07 J/m² behind: electron barrier 1.34 eV, hole barrier 4.34 eV, dipole +0.92 eV and work of separation 1.18 J/m², with a bare ionisation energy of 6.65 eV for Sc₂O₃ and Y–O nearest across (its joined cell's furthest atom, of Y, moved 1.11 Å)"], "bonding": "shortest distance across 2.21 Å (Y–O, the film's atom first); contacts within 1.17 times their covalent radii and 0.7 Å of both atoms' shortest: Y–O 6.6 per nm² at 2.21–2.89 Å, Si–Sc 5.8 per nm² at 2.70–3.24 Å, Y–Sc 1.5 per nm² at 2.97–2.98 Å", "structure": {"cell_A": [[8.523, 0.0, 0.0], [2.841, 16.071, 0.0], [0.0, 0.0, 44.8]], "symbols": "O Sc O O Sc Sc O Sc O O Sc O O O Sc Sc O O O Sc O Sc O O Sc Sc O Sc O O Sc O O O Sc Sc O O O Sc O Sc O O Sc Sc O Sc O O Sc O O O Sc Sc O O O Sc O Sc O O Sc Sc O Sc O O Sc O O O Sc Sc O O O Sc O Sc O O Sc Sc O Sc O O Sc O O O Sc Sc O O O Sc O Sc O O Sc Sc O Sc O O Sc O O O Sc Sc O O O Sc O Sc O O Sc Sc O Sc O O Sc O O O Sc Sc O O O Sc O Sc O O Sc Sc O Sc O O Sc O O O Sc Sc O O O Sc O Sc O O Sc Sc O Sc O O Sc O O O Sc Sc O O O Sc O Sc O O Sc Sc O Sc O O Sc O O O Sc Sc O O O Sc O Sc O O Sc Sc O Sc O O Sc O O O Sc Sc O O O Sc O Sc O O Sc Sc O Sc O O Sc O O O Sc Sc O O O Sc Y Si Y Si Y Si Y Si Y Si Y Si Y Si Y Si Y Si Y Si Y Si Y Si Y Si Y Si Y Si Y Si Y Si Y Si Y Si Y Si Y Si Y Si Y Si Y Si Y Si Y Si Y Si Y Si Y Si Y Si Y Si Y Si Y Si Y Si Y Si Y Si", "substrate_atoms": 240, "positions_from_the_learned_potential_A": [[5.07, 3.94, 6.69], [1.15, 2.23, 6.94], [7.68, 1.97, 6.77], [2.6, 6.44, 6.91], [7.09, 16.04, 7.13], [7.05, 4.0, 7.11], [3.16, 1.71, 6.92], [4.49, 5.79, 7.28], [6.59, 6.01, 7.27], [9.22, 4.11, 7.25], [4.39, 2.84, 8.28], [8.94, 7.02, 8.52], [0.93, 1.19, 8.6], [5.23, 0.88, 8.58], [7.3, 1.27, 8.68], [1.64, 5.3, 8.59], [4.75, 7.26, 8.84], [6.46, 3.25, 8.88], [3.64, 4.73, 8.82], [6.86, 7.12, 8.93], [0.83, 4.02, 10.08], [4.04, 0.14, 10.22], [3.5, 2.23, 10.16], [6.35, 5.68, 10.37], [1.42, 2.01, 10.46], [4.25, 6.02, 10.44], [2.17, 6.35, 10.48], [7.31, 3.86, 10.68], [7.85, 1.78, 10.68], [4.88, 16.05, 10.75], [1.62, 4.88, 11.9], [4.86, 7.31, 11.99], [4.86, 0.72, 11.99], [3.78, 4.79, 12.06], [4.06, 2.73, 12.15], [6.9, 6.74, 12.15], [6.09, 3.15, 12.24], [1.9, 2.82, 12.31], [8.11, 5.01, 12.32], [6.9, 1.15, 12.4], [7.85, 7.93, 13.57], [4.06, 6.17, 13.64], [1.9, 5.99, 13.64], [8.11, 2.16, 13.82], [7.1, 4.02, 13.89], [4.26, 0.0, 13.89], [6.09, 5.88, 13.97], [1.62, 1.87, 14.14], [3.78, 2.05, 14.14], [6.35, 0.1, 14.21], [7.31, 6.89, 15.38], [6.09, 3.02, 15.47], [3.78, 5.22, 15.47], [8.11, 4.89, 15.54], [1.62, 5.31, 15.63], [7.31, 1.29, 15.63], [1.9, 3.25, 15.72], [9.34, 7.31, 15.79], [0.82, 0.73, 15.8], [4.06, 3.16, 15.88], [3.66, 8.03, 17.05], [6.9, 4.16, 17.12], [6.35, 6.26, 17.12], [3.51, 1.68, 17.3], [4.26, 6.03, 17.37], [1.42, 2.01, 17.37], [7.85, 2.34, 17.45], [1.62, 7.89, 17.62], [2.17, 5.8, 17.62], [4.86, 4.02, 17.69], [7.31, 0.86, 18.86], [2.02, 3.29, 18.95], [7.7, 4.74, 18.95], [0.94, 0.77, 19.02], [6.9, 6.74, 19.11], [4.06, 2.73, 19.11], [8.94, 7.17, 19.2], [4.74, 6.84, 19.27], [5.27, 1.0, 19.28], [1.22, 5.17, 19.36], [5.01, 3.92, 20.53], [1.22, 2.15, 20.6], [7.58, 1.97, 20.6], [2.43, 6.17, 20.78], [4.26, 0.0, 20.85], [7.1, 4.02, 20.85], [3.25, 1.86, 20.93], [4.46, 5.88, 21.1], [6.62, 6.07, 21.1], [9.19, 4.12, 21.17], [4.48, 2.86, 22.33], [8.91, 7.03, 22.39], [0.97, 1.15, 22.4], [5.26, 0.85, 22.58], [7.31, 1.25, 22.5], [1.66, 5.32, 22.48], [4.75, 7.29, 22.7], [6.5, 3.28, 22.72], [3.71, 4.75, 22.79], [6.88, 7.18, 22.78], [0.87, 4.01, 23.87], [4.08, 0.1, 24.17], [3.56, 2.22, 24.14], [6.34, 5.7, 24.27], [1.48, 2.03, 24.28], [4.26, 6.11, 24.33], [2.21, 6.39, 24.25], [7.32, 3.86, 24.48], [7.95, 1.82, 24.43], [2.03, 0.07, 24.69], [1.66, 4.88, 25.49], [4.96, 7.34, 26.21], [4.92, 0.82, 26.25], [3.71, 4.93, 26.0], [4.14, 2.84, 26.03], [6.99, 6.6, 25.96], [6.13, 3.11, 25.86], [1.79, 2.96, 26.19], [8.36, 5.05, 26.22], [6.93, 1.14, 25.97], [2.22, 11.97, 6.69], [6.84, 10.27, 6.94], [4.84, 10.0, 6.77], [8.29, 14.47, 6.91], [9.93, 8.0, 7.13], [4.2, 12.03, 7.11], [8.84, 9.74, 6.92], [10.18, 13.83, 7.28], [3.75, 14.04, 7.27], [6.38, 12.14, 7.25], [10.07, 10.88, 8.28], [6.1, 15.06, 8.52], [6.62, 9.22, 8.6], [2.39, 8.91, 8.58], [4.46, 9.3, 8.68], [7.32, 13.34, 8.59], [10.43, 15.3, 8.84], [3.62, 11.29, 8.88], [9.33, 12.76, 8.82], [4.02, 15.15, 8.93], [6.51, 12.05, 10.08], [9.72, 8.18, 10.22], [9.19, 10.26, 10.16], [3.51, 13.71, 10.37], [7.1, 10.04, 10.46], [9.93, 14.06, 10.44], [7.85, 14.39, 10.48], [4.47, 11.9, 10.68], [5.01, 9.82, 10.68], [7.72, 8.02, 10.75], [7.31, 12.91, 11.9], [10.55, 15.34, 11.99], [2.02, 8.76, 11.99], [9.46, 12.82, 12.06], [9.74, 10.76, 12.15], [4.06, 14.78, 12.15], [3.25, 11.19, 12.24], [7.58, 10.85, 12.31], [5.27, 13.05, 12.32], [4.06, 9.18, 12.4], [5.01, 15.97, 13.57], [9.74, 14.21, 13.64], [7.58, 14.02, 13.64], [5.27, 10.19, 13.82], [4.26, 12.05, 13.89], [9.94, 8.04, 13.89], [3.25, 13.92, 13.97], [7.31, 9.9, 14.14], [9.46, 10.08, 14.14], [3.51, 8.14, 14.21], [4.46, 14.92, 15.38], [3.25, 11.06, 15.47], [9.46, 13.25, 15.47], [5.27, 12.92, 15.54], [7.31, 13.34, 15.63], [4.46, 9.33, 15.63], [7.58, 11.28, 15.72], [6.5, 15.35, 15.79], [6.5, 8.76, 15.8], [9.74, 11.19, 15.88], [9.34, 16.07, 17.05], [4.06, 12.2, 17.12], [3.51, 14.29, 17.12], [9.19, 9.71, 17.3], [9.94, 14.06, 17.37], [7.1, 10.04, 17.37], [5.01, 10.37, 17.45], [7.31, 15.93, 17.62], [7.85, 13.83, 17.62], [10.55, 12.06, 17.69], [4.46, 8.9, 18.86], [7.7, 11.33, 18.95], [4.86, 12.78, 18.95], [6.62, 8.8, 19.02], [4.06, 14.78, 19.11], [9.74, 10.76, 19.11], [6.09, 15.2, 19.2], [10.43, 14.87, 19.27], [2.43, 9.03, 19.28], [6.9, 13.2, 19.36], [2.17, 11.95, 20.53], [6.9, 10.19, 20.6], [4.74, 10.0, 20.6], [8.11, 14.21, 20.78], [1.42, 8.04, 20.85], [4.26, 12.05, 20.85], [8.94, 9.9, 20.93], [10.15, 13.92, 21.1], [3.78, 14.1, 21.1], [6.35, 12.15, 21.17], [10.12, 10.92, 22.28], [6.12, 15.07, 22.52], [6.59, 9.22, 22.48], [2.43, 8.93, 22.44], [4.44, 9.35, 22.57], [7.28, 13.33, 22.6], [10.43, 15.27, 22.67], [3.66, 11.34, 22.81], [9.29, 12.76, 22.74], [4.05, 15.21, 22.77], [6.46, 12.04, 24.21], [9.74, 8.16, 23.95], [9.05, 10.2, 23.94], [3.52, 13.73, 24.28], [7.01, 9.98, 24.38], [9.87, 13.97, 24.37], [7.83, 14.36, 24.5], [4.4, 11.92, 24.65], [4.95, 9.82, 24.65], [7.73, 7.98, 24.74], [7.35, 12.85, 25.92], [10.48, 15.38, 25.68], [2.24, 8.8, 25.54], [9.36, 12.57, 25.87], [9.66, 10.56, 25.81], [3.89, 14.95, 25.86], [3.15, 11.24, 26.2], [7.61, 10.48, 26.34], [5.38, 13.63, 26.4], [3.95, 9.24, 26.31], [5.78, 4.06, 38.08], [8.01, 1.6, 38.11], [5.76, 0.93, 36.2], [3.72, 3.2, 36.18], [5.85, 3.99, 34.26], [7.9, 1.7, 34.24], [5.75, 0.93, 32.34], [3.69, 3.22, 32.33], [5.89, 4.02, 30.44], [7.84, 1.72, 30.36], [5.44, 0.73, 28.51], [3.76, 3.08, 28.76], [2.47, 1.38, 38.08], [7.53, 14.99, 38.11], [5.29, 14.32, 36.2], [0.41, 0.52, 36.18], [2.54, 1.31, 34.26], [7.42, 15.1, 34.24], [5.27, 14.3, 32.37], [0.38, 0.52, 32.34], [2.42, 1.25, 30.43], [7.4, 15.02, 30.52], [5.5, 14.06, 28.53], [8.58, 0.62, 28.38], [7.2, 12.09, 38.08], [9.43, 9.64, 38.11], [7.18, 8.96, 36.2], [5.14, 11.24, 36.18], [7.27, 12.02, 34.26], [9.32, 9.74, 34.24], [7.21, 8.97, 32.33], [5.14, 11.2, 32.39], [7.34, 11.98, 30.53], [9.39, 9.82, 30.39], [7.39, 9.23, 28.22], [5.24, 11.16, 28.71], [10.51, 14.77, 38.08], [4.22, 12.32, 38.11], [10.5, 11.64, 36.2], [8.46, 13.91, 36.18], [10.58, 14.7, 34.26], [4.11, 12.42, 34.24], [10.52, 11.64, 32.36], [8.49, 13.9, 32.4], [10.58, 14.69, 30.4], [4.15, 12.36, 30.47], [2.32, 11.77, 28.29], [8.4, 13.89, 28.63], [3.89, 9.42, 38.08], [6.11, 6.96, 38.11], [3.87, 6.29, 36.2], [1.83, 8.56, 36.18], [3.96, 9.34, 34.26], [6.0, 7.06, 34.24], [3.87, 6.28, 32.32], [1.84, 8.55, 32.33], [3.95, 9.29, 30.37], [6.01, 7.12, 30.41], [4.2, 6.02, 27.92], [1.73, 8.84, 28.39], [9.09, 6.74, 38.08], [2.8, 4.28, 38.11], [9.07, 3.61, 36.2], [7.04, 5.88, 36.18], [9.16, 6.66, 34.26], [2.69, 4.38, 34.24], [9.07, 3.61, 32.32], [7.06, 5.91, 32.32], [9.24, 6.74, 30.3], [2.64, 4.41, 30.32], [0.64, 3.44, 28.07], [7.05, 6.02, 28.61]], "relaxed_positions_A": [[5.07, 3.94, 6.69], [1.15, 2.23, 6.94], [7.68, 1.97, 6.77], [2.6, 6.44, 6.91], [7.09, 16.04, 7.13], [7.05, 4.0, 7.11], [3.16, 1.71, 6.92], [4.49, 5.79, 7.28], [6.59, 6.01, 7.27], [9.22, 4.11, 7.25], [4.39, 2.84, 8.28], [8.94, 7.02, 8.52], [0.93, 1.19, 8.6], [5.23, 0.88, 8.58], [7.3, 1.27, 8.68], [1.64, 5.3, 8.59], [4.75, 7.26, 8.84], [6.46, 3.25, 8.88], [3.64, 4.73, 8.82], [6.86, 7.12, 8.93], [0.83, 4.02, 10.08], [4.04, 0.14, 10.22], [3.5, 2.23, 10.16], [6.35, 5.68, 10.37], [1.42, 2.01, 10.46], [4.25, 6.02, 10.44], [2.17, 6.35, 10.48], [7.31, 3.86, 10.68], [7.85, 1.78, 10.68], [4.88, 16.05, 10.75], [1.62, 4.88, 11.9], [4.86, 7.31, 11.99], [4.86, 0.72, 11.99], [3.78, 4.79, 12.06], [4.06, 2.73, 12.15], [6.9, 6.74, 12.15], [6.09, 3.15, 12.24], [1.9, 2.82, 12.31], [8.11, 5.01, 12.32], [6.9, 1.15, 12.4], [7.85, 7.93, 13.57], [4.06, 6.17, 13.64], [1.9, 5.99, 13.64], [8.11, 2.16, 13.82], [7.1, 4.02, 13.89], [4.26, 0.0, 13.89], [6.09, 5.88, 13.97], [1.62, 1.87, 14.14], [3.78, 2.05, 14.14], [6.35, 0.1, 14.21], [7.31, 6.89, 15.38], [6.09, 3.02, 15.47], [3.78, 5.22, 15.47], [8.11, 4.89, 15.54], [1.62, 5.31, 15.63], [7.31, 1.29, 15.63], [1.9, 3.25, 15.72], [9.34, 7.31, 15.79], [0.82, 0.73, 15.8], [4.06, 3.16, 15.88], [3.66, 8.03, 17.05], [6.9, 4.16, 17.12], [6.35, 6.26, 17.12], [3.51, 1.68, 17.3], [4.26, 6.03, 17.37], [1.42, 2.01, 17.37], [7.85, 2.34, 17.45], [1.62, 7.89, 17.62], [2.17, 5.8, 17.62], [4.86, 4.02, 17.69], [7.31, 0.86, 18.86], [2.02, 3.29, 18.95], [7.7, 4.74, 18.95], [0.94, 0.77, 19.02], [6.9, 6.74, 19.11], [4.06, 2.73, 19.11], [8.94, 7.17, 19.2], [4.74, 6.84, 19.27], [5.27, 1.0, 19.28], [1.22, 5.17, 19.36], [5.01, 3.92, 20.53], [1.22, 2.15, 20.6], [7.58, 1.97, 20.6], [2.43, 6.17, 20.78], [4.26, 0.0, 20.85], [7.1, 4.02, 20.85], [3.25, 1.86, 20.93], [4.46, 5.88, 21.1], [6.62, 6.07, 21.1], [9.19, 4.12, 21.17], [4.48, 2.87, 22.36], [8.9, 7.04, 22.36], [0.97, 1.16, 22.39], [5.27, 0.85, 22.56], [7.32, 1.25, 22.53], [1.66, 5.32, 22.51], [4.74, 7.3, 22.67], [6.51, 3.29, 22.7], [3.7, 4.76, 22.77], [6.88, 7.19, 22.8], [0.88, 4.02, 23.88], [4.08, 0.12, 24.2], [3.55, 2.22, 24.11], [6.32, 5.71, 24.23], [1.48, 2.05, 24.3], [4.25, 6.14, 24.37], [2.19, 6.39, 24.25], [7.32, 3.88, 24.51], [7.94, 1.83, 24.43], [2.02, 0.07, 24.67], [1.64, 4.91, 25.54], [4.9, 7.32, 26.12], [4.9, 0.8, 26.18], [3.72, 4.9, 25.94], [4.1, 2.84, 26.05], [6.95, 6.61, 25.95], [6.11, 3.1, 25.86], [1.79, 2.95, 26.15], [8.28, 5.04, 26.12], [6.92, 1.15, 25.97], [2.22, 11.97, 6.69], [6.84, 10.27, 6.94], [4.84, 10.0, 6.77], [8.29, 14.47, 6.91], [9.93, 8.0, 7.13], [4.2, 12.03, 7.11], [8.84, 9.74, 6.92], [10.18, 13.83, 7.28], [3.75, 14.04, 7.27], [6.38, 12.14, 7.25], [10.07, 10.88, 8.28], [6.1, 15.06, 8.52], [6.62, 9.22, 8.6], [2.39, 8.91, 8.58], [4.46, 9.3, 8.68], [7.32, 13.34, 8.59], [10.43, 15.3, 8.84], [3.62, 11.29, 8.88], [9.33, 12.76, 8.82], [4.02, 15.15, 8.93], [6.51, 12.05, 10.08], [9.72, 8.18, 10.22], [9.19, 10.26, 10.16], [3.51, 13.71, 10.37], [7.1, 10.04, 10.46], [9.93, 14.06, 10.44], [7.85, 14.39, 10.48], [4.47, 11.9, 10.68], [5.01, 9.82, 10.68], [7.72, 8.02, 10.75], [7.31, 12.91, 11.9], [10.55, 15.34, 11.99], [2.02, 8.76, 11.99], [9.46, 12.82, 12.06], [9.74, 10.76, 12.15], [4.06, 14.78, 12.15], [3.25, 11.19, 12.24], [7.58, 10.85, 12.31], [5.27, 13.05, 12.32], [4.06, 9.18, 12.4], [5.01, 15.97, 13.57], [9.74, 14.21, 13.64], [7.58, 14.02, 13.64], [5.27, 10.19, 13.82], [4.26, 12.05, 13.89], [9.94, 8.04, 13.89], [3.25, 13.92, 13.97], [7.31, 9.9, 14.14], [9.46, 10.08, 14.14], [3.51, 8.14, 14.21], [4.46, 14.92, 15.38], [3.25, 11.06, 15.47], [9.46, 13.25, 15.47], [5.27, 12.92, 15.54], [7.31, 13.34, 15.63], [4.46, 9.33, 15.63], [7.58, 11.28, 15.72], [6.5, 15.35, 15.79], [6.5, 8.76, 15.8], [9.74, 11.19, 15.88], [9.34, 16.07, 17.05], [4.06, 12.2, 17.12], [3.51, 14.29, 17.12], [9.19, 9.71, 17.3], [9.94, 14.06, 17.37], [7.1, 10.04, 17.37], [5.01, 10.37, 17.45], [7.31, 15.93, 17.62], [7.85, 13.83, 17.62], [10.55, 12.06, 17.69], [4.46, 8.9, 18.86], [7.7, 11.33, 18.95], [4.86, 12.78, 18.95], [6.62, 8.8, 19.02], [4.06, 14.78, 19.11], [9.74, 10.76, 19.11], [6.09, 15.2, 19.2], [10.43, 14.87, 19.27], [2.43, 9.03, 19.28], [6.9, 13.2, 19.36], [2.17, 11.95, 20.53], [6.9, 10.19, 20.6], [4.74, 10.0, 20.6], [8.11, 14.21, 20.78], [1.42, 8.04, 20.85], [4.26, 12.05, 20.85], [8.94, 9.9, 20.93], [10.15, 13.92, 21.1], [3.78, 14.1, 21.1], [6.35, 12.15, 21.17], [10.14, 10.92, 22.31], [6.11, 15.07, 22.49], [6.59, 9.24, 22.46], [2.44, 8.93, 22.42], [4.44, 9.36, 22.61], [7.28, 13.33, 22.64], [10.43, 15.27, 22.64], [3.67, 11.36, 22.8], [9.29, 12.76, 22.72], [4.05, 15.21, 22.8], [6.49, 12.05, 24.2], [9.73, 8.17, 23.96], [9.06, 10.21, 23.92], [3.52, 13.74, 24.27], [7.03, 10.01, 24.39], [9.88, 13.96, 24.38], [7.84, 14.36, 24.48], [4.43, 11.95, 24.69], [4.98, 9.84, 24.64], [7.72, 7.98, 24.7], [7.37, 12.87, 25.97], [10.47, 15.41, 25.61], [2.27, 8.82, 25.48], [9.39, 12.57, 25.86], [9.69, 10.55, 25.82], [3.88, 14.96, 25.89], [3.16, 11.25, 26.15], [7.64, 10.47, 26.32], [5.38, 13.64, 26.35], [3.97, 9.25, 26.33], [5.78, 4.05, 38.12], [8.0, 1.59, 38.15], [5.76, 0.92, 36.23], [3.72, 3.19, 36.22], [5.85, 3.98, 34.3], [7.89, 1.7, 34.28], [5.77, 0.89, 32.34], [3.72, 3.18, 32.36], [5.91, 3.99, 30.43], [7.87, 1.65, 30.34], [5.43, 0.69, 28.5], [3.78, 3.08, 28.74], [2.46, 1.37, 38.12], [7.53, 14.99, 38.15], [5.28, 14.31, 36.23], [0.41, 0.51, 36.22], [2.53, 1.3, 34.3], [7.42, 15.09, 34.28], [5.28, 14.26, 32.38], [0.41, 0.46, 32.35], [2.46, 1.23, 30.46], [7.42, 14.98, 30.51], [5.48, 14.03, 28.52], [8.67, 0.5, 28.35], [7.2, 12.09, 38.12], [9.42, 9.63, 38.15], [7.18, 8.96, 36.23], [5.14, 11.23, 36.22], [7.27, 12.01, 34.3], [9.32, 9.73, 34.28], [7.23, 8.93, 32.34], [5.16, 11.16, 32.42], [7.33, 11.95, 30.54], [9.43, 9.78, 30.4], [7.42, 9.26, 28.23], [5.22, 11.15, 28.65], [10.51, 14.76, 38.12], [4.22, 12.31, 38.15], [10.49, 11.63, 36.23], [8.46, 13.91, 36.22], [10.58, 14.69, 34.3], [4.11, 12.41, 34.28], [10.54, 11.61, 32.38], [8.51, 13.85, 32.42], [10.59, 14.65, 30.4], [4.16, 12.32, 30.46], [2.33, 11.84, 28.24], [8.39, 13.86, 28.59], [3.88, 9.41, 38.12], [6.11, 6.95, 38.15], [3.86, 6.28, 36.23], [1.83, 8.55, 36.22], [3.95, 9.33, 34.3], [6.0, 7.05, 34.28], [3.88, 6.25, 32.32], [1.87, 8.5, 32.33], [3.97, 9.27, 30.39], [6.04, 7.09, 30.41], [4.17, 5.99, 27.91], [1.8, 8.84, 28.38], [9.09, 6.73, 38.12], [2.8, 4.27, 38.15], [9.07, 3.6, 36.23], [7.04, 5.87, 36.22], [9.16, 6.66, 34.3], [2.69, 4.37, 34.28], [9.1, 3.58, 32.32], [7.09, 5.87, 32.33], [9.25, 6.71, 30.26], [2.67, 4.4, 30.31], [0.69, 3.4, 28.11], [7.03, 6.02, 28.58]], "largest_force_eV_per_A": 0.03}, "run_times": ["structure search with the learned potential PET-MAD and D3 (312 atoms): 777 s on 16 vCPUs (AMD EPYC).", "r²SCAN+rVV10 potentials and edges of a bulk crystal in our DFT code (40 atoms): 10 s on 16 vCPUs (Intel Xeon).", "HSE06 band edges of a bulk crystal in our DFT code (40 atoms): 41 s on 60 vCPUs (AMD EPYC).", "r²SCAN+rVV10 relaxation of a slab in our DFT code, 5 runs (72 to 312 atoms): 24 to 3,029 s each on 16 vCPUs (AMD EPYC, Intel Xeon).", "r²SCAN+rVV10 single point of a slab in our DFT code, 2 runs (312 atoms): 287 to 602 s each on 60 vCPUs (AMD EPYC).", "r²SCAN+rVV10 single point of a slab in our DFT code, 3 runs (72 to 240 atoms): 24 to 293 s each on 16 vCPUs (AMD EPYC)."]}